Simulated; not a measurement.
{"title": "Ordered monolayers of R–NH₂ (R = butyl) on bare Pd(111)", "method": "Plane-wave PAW DFT in VASP 6.6.1, at 0 K with no vibrations. rev-vdW-DF2 relaxed the structures, and r²SCAN+rVV10, optB88-vdW and BEEF-vdW are single points on those. The three vdW-DFs use VASP's recommended PAW datasets at 500 eV, and r²SCAN+rVV10 harder ones at 600 eV. The single points have real-space projectors, a dipole correction and on a metal a finer mesh of k-points than the relaxations. Smearing is Gaussian, of 0.15 eV on a metal and otherwise 0.03, and energies are extrapolated to none. At each density, rigid molecules with extended chains were packed from random starts, the learned potential PET-MAD-S with D3 relaxed and varied the best of those, and DFT relaxed the lowest few. The free molecule is the lowest of up to four conformers, with its chain extended.", "known_errors": "This kind of calculation missed our marks against measured monolayers, each of which was compared at its measured density, or else at the one with the lowest energy per molecule. For 33 layers the change of work function was off by 0.5 to 0.6 eV (69 to 87%, by the functional), mostly too negative, which is about as poor as guessing one value. Only 8 of those were measured from a clean face, and there rev-vdW-DF2 was off by 0.4 eV (56%). The tilts of 22 were off by 23° (109%), mostly too large. The thicknesses of 13 were off by 18%, and the densities of 18 by 19%, both mostly too small. The energies are unchecked. A second, harder search of 55 random layers found a packing over 0.1 eV lower for 3 of them, by up to 0.3 eV (16%). It moved their changes of work function, which depend strongly on the packing, by about 0.14 eV (12%) on average, and by up to 1.6 eV. Finer k-points moved 16 layers' energies by at most 0.02 eV (0.3% on average). The layer is a perfect crystal with at most three molecules in its cell, on a flat face. So small a cell can space the heads unevenly, which overstates a layer's crowding. A real layer has disordered chains, domains and pinholes, and may rebuild the face, as thiolates do on Cu, Ag and Au by binding adatoms. The search started from the stated form of the head, with acidic protons free to move, so another form may be lower. No barrier to forming the layer, or to its falling apart, was calculated. The energies leave out the entropy that a gas loses on binding, and any solvent, so they don't by themselves say which density forms. ", "face": {"name": "bare Pd(111)", "made": "The slab was cut from the bulk crystal, with 4 atomic layers. The lowest 2 are held at the bulk's places. It keeps the lattice constants of r²SCAN+rVV10, and was relaxed again in each layer's own cell.", "caveat": "r²SCAN+rVV10 makes this slab magnetic, which is probably an artefact of the functional, and an adsorbate that quenches its moments pays for that. The values here are with no spin."}, "molecule": {"formula": "C₄H₁₁N", "smiles": "NCCCC", "R": "butyl"}, "equation": "R–NH₂ → RNH₂*", "notation": "* marks what is on the face, and a negative energy is downhill from the clean face and the gas. A tilt is from the face's normal, and the thickness runs from the clean face's highest atom to each molecule's highest, both other than H, and is averaged over the cell's molecules. The change of work function is that of the vacuum level over the face, against that under the slab.", "layers": [{"molecules_per_nm²": 5.09, "area_per_molecule_Å²": 19.7, "molecules_in_the_cell": 1, "k_points": "10×10", "energy_of_the_equation_per_molecule_eV": {"rev-vdW-DF2": -1.1, "r²SCAN+rVV10": -1.22, "optB88-vdW": -1.23, "BEEF-vdW": -0.61}, "energy_per_area_in_rev-vdW-DF2_eV_per_nm²": -5.6, "change_of_work_function_eV": {"rev-vdW-DF2": -3.18, "r²SCAN+rVV10": -3.18, "optB88-vdW": -3.17, "BEEF-vdW": -3.08}, "work_function_of_the_clean_slab_eV": {"rev-vdW-DF2": 5.57, "r²SCAN+rVV10": 5.34, "optB88-vdW": 5.59, "BEEF-vdW": 5.48}, "tilt_of_each_tail_degrees": [31], "thickness_Å": 6.6, "gauche_bonds_within_the_cell's_tails": 0, "each_molecule's_bonds_to_the_face_Å": ["N–Pd 2.19"], "packings_relaxed_with_the_potential": 52, "DFT's_other_packings_above_it_eV_per_molecule": [0.01, 0.02]}, {"molecules_per_nm²": 4.36, "area_per_molecule_Å²": 22.9, "molecules_in_the_cell": 2, "k_points": "4×9", "energy_of_the_equation_per_molecule_eV": {"rev-vdW-DF2": -1.16, "r²SCAN+rVV10": -1.29, "optB88-vdW": -1.28, "BEEF-vdW": -0.64}, "energy_per_area_in_rev-vdW-DF2_eV_per_nm²": -5.0, "change_of_work_function_eV": {"rev-vdW-DF2": -2.94, "r²SCAN+rVV10": -2.94, "optB88-vdW": -2.91, "BEEF-vdW": -2.83}, "work_function_of_the_clean_slab_eV": {"rev-vdW-DF2": 5.56, "r²SCAN+rVV10": 5.34, "optB88-vdW": 5.57, "BEEF-vdW": 5.47}, "tilt_of_each_tail_degrees": [40, 59], "thickness_Å": 5.7, "gauche_bonds_within_the_cell's_tails": 0, "each_molecule's_bonds_to_the_face_Å": ["N–Pd 2.17", "N–Pd 2.19"], "packings_relaxed_with_the_potential": 80, "DFT's_other_packings_above_it_eV_per_molecule": [0.05, 0.13]}, {"molecules_per_nm²": 3.81, "area_per_molecule_Å²": 26.2, "molecules_in_the_cell": 1, "k_points": "8×9", "energy_of_the_equation_per_molecule_eV": {"rev-vdW-DF2": -1.25, "r²SCAN+rVV10": -1.39, "optB88-vdW": -1.38, "BEEF-vdW": -0.71}, "energy_per_area_in_rev-vdW-DF2_eV_per_nm²": -4.8, "change_of_work_function_eV": {"rev-vdW-DF2": -2.74, "r²SCAN+rVV10": -2.74, "optB88-vdW": -2.74, "BEEF-vdW": -2.63}, "work_function_of_the_clean_slab_eV": {"rev-vdW-DF2": 5.6, "r²SCAN+rVV10": 5.34, "optB88-vdW": 5.59, "BEEF-vdW": 5.47}, "tilt_of_each_tail_degrees": [61], "thickness_Å": 4.9, "gauche_bonds_within_the_cell's_tails": 0, "each_molecule's_bonds_to_the_face_Å": ["N–Pd 2.17"], "packings_relaxed_with_the_potential": 62, "DFT's_other_packings_above_it_eV_per_molecule": [0.02, 0.02]}], "between_the_densities": {"molecules_per_nm²_with_the_lowest_energy_per_molecule": {"rev-vdW-DF2": 3.81, "r²SCAN+rVV10": 3.81, "optB88-vdW": 3.81, "BEEF-vdW": 3.81}, "one_density_is_within_0.05_eV_of_the_lowest_in_every_method": true, "energy_of_each_added_molecule_eV": {"from 3.81 to 4.36 per nm²": {"rev-vdW-DF2": -0.5, "r²SCAN+rVV10": -0.6, "optB88-vdW": -0.7, "BEEF-vdW": -0.1}, "from 4.36 to 5.09 per nm²": {"rev-vdW-DF2": -0.7, "r²SCAN+rVV10": -0.8, "optB88-vdW": -0.9, "BEEF-vdW": -0.4}}, "note": "An added molecule's energy is a small difference between two layers, which magnifies their errors several times."}, "structure_of_one_layer": {"molecules_per_nm²": 5.09, "cell_Å": [[-4.126, 2.382, 0.0], [-0.0, -4.765, 0.0], [0.0, 0.0, 36.0]], "atoms_Å": ["Pd -1.38 -0.79 1.00 held", "Pd 0.00 -1.59 3.25 held", "Pd -2.77 -0.00 5.50", "Pd -1.40 -0.78 7.76", "Pd -2.75 -3.18 1.00 held", "Pd -1.38 -3.97 3.25 held", "Pd -4.14 -2.37 5.50", "Pd -2.78 1.60 7.76", "Pd 0.00 -3.18 1.00 held", "Pd -2.75 -1.59 3.25 held", "Pd -1.38 -2.39 5.51", "Pd -4.16 -0.78 7.83", "N 0.19 -3.27 10.01", "C -0.80 -2.61 10.88", "C -0.54 -2.77 12.38", "C 0.76 -2.12 12.86", "C 0.98 -2.28 14.36", "H 0.23 -4.28 10.16", "H 1.13 -2.88 10.11", "H -1.79 -3.01 10.60", "H -0.82 -1.54 10.59", "H -1.39 -2.33 12.94", "H -0.53 -3.85 12.64", "H 0.74 -1.05 12.59", "H 1.61 -2.56 12.31", "H 0.15 -1.83 14.93", "H 1.02 -3.35 14.64", "H 1.92 -1.81 14.69"]}, "run_times": ["rev-vdW-DF2 relaxation of a molecule in VASP, with the learned potential PET-MAD-S choosing the steps, 2 runs (16 atoms): 189 to 276 s each on 32 vCPUs (AMD EPYC).", "single points of a molecule in VASP, in rev-vdW-DF2, optB88-vdW, BEEF-vdW (16 atoms): 224 s on 32 vCPUs (AMD EPYC).", "single points of a molecule in VASP, in r²SCAN+rVV10 (16 atoms): 197 s on 32 vCPUs (Intel Xeon).", "search over packings with the learned potential PET-MAD-S and D3, 2 runs (28 to 32 atoms): 108 to 118 s each on 16 vCPUs (Intel Xeon).", "rev-vdW-DF2 relaxation in VASP, with the learned potential PET-MAD-S choosing the steps, 14 runs (12 to 32 atoms): 382 to 1,570 s each on 16 vCPUs (AMD EPYC, Intel Xeon).", "single points in VASP, in rev-vdW-DF2, optB88-vdW, BEEF-vdW, 8 runs (12 to 32 atoms): 1,267 to 2,910 s each on 16 vCPUs (AMD EPYC, Intel Xeon).", "single points in VASP, in r²SCAN+rVV10, 6 runs (12 to 60 atoms): 2,316 to 4,426 s each on 32 vCPUs (AMD EPYC).", "single points in VASP, in rev-vdW-DF2, with spin, 2 runs (28 to 32 atoms): 761 to 833 s each on 16 vCPUs (AMD EPYC, Intel Xeon).", "search over packings with the learned potential PET-MAD-S and D3 (60 atoms): 273 s on 32 vCPUs (Intel Xeon).", "rev-vdW-DF2 relaxation in VASP, with the learned potential PET-MAD-S choosing the steps, 3 runs (60 atoms): 1,644 to 2,638 s each on 32 vCPUs (AMD EPYC, Intel Xeon).", "single points in VASP, in rev-vdW-DF2, optB88-vdW, BEEF-vdW, 2 runs (60 atoms): 3,230 to 3,865 s each on 32 vCPUs (AMD EPYC).", "single points in VASP, in rev-vdW-DF2, with spin (60 atoms): 1,738 s on 32 vCPUs (AMD EPYC)."]}